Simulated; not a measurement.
{"material": "P6₃/mmc C(0001) on Cc Cu₂GeSe₃(010)", "family": "metals on semiconductors and insulators", "design": {"substrate": "Cu2GeSe3", "film": "C P6_3/mmc", "fit": 1}, "method": "One abrupt interface between two stoichiometric slabs in vacuum, at 0 K, with the film strained to the substrate. Indices are on the axes of each space group's standard setting. Each crystal was relaxed beforehand in r²SCAN+rVV10 in VASP. The learned potential PET-MAD ranked its faces and endings, and with D3 chose the arrangement, and but for magnetic metals and some other magnets set the film's thinning and inner displacements and each slab's far face, which DFT holds as they are. r²SCAN+rVV10 in our DFT code (PAW, 480 eV, dipole correction) relaxed up to 6 Å on each side of the interface, and the same atoms of each slab alone, for up to three pairs of endings. The values are those of the pair with the highest work of separation less the cost of its two cuts, which is the potential's less what the bare slabs gain in DFT. Band edges are those of the unstrained bulk crystals in HSE06, plus any spin–orbit shift from r²SCAN in VASP, lined up by the atoms' potentials in each slab's middle, and followed to the interface along any field there.", "check_against_measurements": {"summary": "The barriers were compared with published measurements on 249 pairs, whatever face was measured and with a pair's two barriers related by its measured gap, and were 0.45 eV off for electrons and 0.53 for holes (root mean square), with the largest misses on wide gaps. Their differences between two substrates under one metal beat predicting none, though for electrons only narrowly without the gaps of over 5 eV, but those between two metals on one substrate didn't: they were 0.44 eV off against 0.38, though 70% of those measured at 0.2 eV or more had the right sign. The works were compared with those of 62 pairs, mostly from liquid drops on ceramics or glass and then raised by 28% (the median by which the solid metals' calculated surface energies exceed their liquids' measured surface tensions), and were 0.76 J/m² too high on average, most of all on nitrides, SiC and diamond, and their differences were worse than predicting none (1.04 against 0.54 J/m²). The dipole is unchecked. Where two metals' barriers were calculated to differ by 0.65 eV or more, the measured difference was typically a third of that, so a ranking of metals is the calculation's, and may not hold in real contacts. The 25 electron barriers that were calculated at 0.6 eV or less, with 1.5 eV or more for holes, were 0.5 eV too low on average. About a fifth of the library was added after this comparison: most of its magnets, ordered alloys and semimetals, every crystal of over 24 atoms, and those with Pr, Nd or a noble gas. Eleven electron barriers with those metals, seven of them Cr's, were then 0.77 eV off, or 0.43 without Cr on BN, which was 2.2 eV too low. Three more were stopped unfinished.", "properties": {"electron barrier": {"bar": "missed, with an error in a change of substrate of 0.63 eV, against a bar of 0.40 and 1.31 for predicting no change", "least_change_taken_as_resolved": "0.65 eV"}, "hole barrier": {"bar": "missed, with an error in a change of substrate of 0.80 eV, against a bar of 0.40 and 1.71 for predicting no change", "least_change_taken_as_resolved": "0.8 eV"}}, "failed": {"a barrier's change between two metals on one substrate": "an error of 0.44 eV, against a bar of 0.40 and 0.38 for predicting no change", "work of separation": "an error in a change of 1.04 J/m², against a bar of 0.45 and 0.54 for predicting no change"}}, "known_limit": "Against measurements of liquid metals on crystals with a gap, this method's works of separation did worse than predicting no change. They are those of ideal, clean faces, and can be many times the measured ones, above all on diamond, SiC and nitrides. Our DFT code often warns that a k-mesh, which is shifted off Γ, lacks the crystal's symmetry. For 107 bulk crystals with that warning, the HSE06 gaps were within 0.1 eV of VASP's. Its effect on the slabs is untested.", "warnings": ["Nothing tests how far the two crystals would react in time, or whether this interface could be grown. Other faces, endings or oxygen contents can give very different values."], "caution": "Some of these results are doubtful; see the notes after them.", "substrate": {"formula": "Cu2GeSe3", "space_group": "Cc", "lattice_lengths_A": [6.754, 11.783, 6.797], "face": "(010)", "cells_in_the_ending": 1, "outer_planes_before_relaxing": "CuGeSe₂, Cu₂Se₂ at 1.9 Å", "on_the_relaxed_bare_face": "each element's outermost atom lies at a depth of 0.0 Å for Se, 0.8 Å for Ge and 0.9 Å for Cu", "hse06_gap_eV": 0.48, "r2scan_rvv10_gap_without_spin_orbit_coupling_eV": 0.08, "spin_orbit_coupling_included": true, "bare_ionisation_energy_eV": 5.32, "bare_electron_affinity_eV": 4.84}, "film": {"formula": "C", "space_group": "P6_3/mmc", "lattice_lengths_A": [2.456, 2.456, 6.64], "face": "(0001)", "cells_in_the_ending": 1, "outer_planes_before_relaxing": "C₂, C₂ at 3.3 Å", "note": "The lattice lengths are the unstrained crystal's, and the bare levels the strained film's.", "bare_work_function_eV": 4.44}, "fit": "16 cells of C(0001) on 2 of Cu₂GeSe₃(010), with [14-50] along [100], in 86.7 Å² and 224 atoms; the film is strained by +4.4% and −0.6% in the plane and +0.4% along its normal", "values": {"electron_barrier_eV": -0.12, "hole_barrier_eV": 0.6, "work_of_separation_J_per_m2": 0.24, "shortest_distance_across_A": 3.37, "interface_dipole_eV": -0.27}, "standard_errors": {"electron_barrier_eV": 0.2, "hole_barrier_eV": 0.2, "interface_dipole_eV": 0.2}, "definitions": {"electron_barrier_eV": "The substrate's conduction edge less the Fermi level.", "hole_barrier_eV": "The Fermi level less the substrate's valence edge.", "work_of_separation_J_per_m2": "The energy to part the interface into two relaxed slabs, with the film still strained.", "shortest_distance_across_A": "The shortest distance between an atom of the substrate and one of the film.", "interface_dipole_eV": "How far joining raises the film's levels against the substrate's, from where a common vacuum level puts them.", "standard_errors": "Rough allowances for tied endings, a field in a slab, charge in r²SCAN's bands or a semimetal's gap on the k-mesh. They aren't statistical, and leave out the method's own error."}, "search": ["the learned potential PET-MAD, with D3's dispersion, relaxed 32 placings, and has a work of separation of 0.17 J/m² for this one", "Cu₂GeSe₃ ends, before relaxing and in one cell of its face, in CuGeSe₂, Cu₂Se₂ at 1.9 Å", "C ends, before relaxing and in one cell of its face, in C₂, C₂ at 3.3 Å"], "other_endings": [], "bonding": "shortest distance across 3.37 Å (C–Se, the film's atom first); contacts within 1.17 times their covalent radii and 0.7 Å of both atoms' shortest: none", "structure": {"cell_A": [[6.754, 0.0, 0.0], [-2.297, 12.842, 0.0], [0.0, 0.0, 50.4]], "symbols": "Se Se Cu Ge Cu Se Se Cu Ge Cu Se Se Se Se Cu Ge Cu Se Se Cu Ge Cu Se Se Se Se Cu Ge Cu Se Se Cu Ge Cu Se Se Se Se Cu Ge Cu Se Se Cu Ge Cu Se Se Se Se Cu Ge Cu Se Se Cu Ge Cu Se Se Se Se Cu Ge Cu Se Se Cu Ge Cu Se Se Se Se Cu Ge Cu Se Se Cu Ge Cu Se Se Se Se Cu Ge Cu Se Se Cu Ge Cu Se Se C C C C C C C C C C C C C C C C C C C C C C C C C C C C C C C C C C C C C C C C C C C C C C C C C C C C C C C C C C C C C C C C C C C C C C C C C C C C C C C C C C C C C C C C C C C C C C C C C C C C C C C C C C C C C C C C C C C C C C C C C C C C C C C C", "substrate_atoms": 96, "positions_from_the_learned_potential_A": [[2.07, 3.98, 7.29], [4.34, 0.84, 7.2], [3.95, 12.61, 8.09], [4.05, 3.0, 7.96], [3.4, 0.12, 9.29], [5.52, 4.11, 9.4], [1.08, 0.87, 9.43], [1.04, 3.29, 9.37], [6.65, 0.15, 11.34], [4.47, 3.2, 11.36], [2.19, 4.08, 11.36], [4.37, 0.82, 11.37], [5.47, 4.04, 13.36], [1.09, 0.86, 13.36], [3.36, 0.0, 13.37], [0.98, 3.35, 13.39], [6.67, 0.03, 15.28], [2.17, 4.08, 15.31], [4.43, 0.86, 15.32], [4.4, 3.24, 15.35], [3.25, 0.14, 17.24], [1.1, 3.21, 17.25], [5.59, 4.07, 17.26], [0.98, 0.83, 17.26], [2.1, 4.04, 19.25], [4.47, 0.86, 19.26], [6.74, 0.0, 19.26], [4.36, 3.35, 19.28], [3.29, 0.03, 21.17], [5.55, 4.08, 21.2], [1.05, 0.86, 21.21], [1.03, 3.24, 21.24], [6.62, 0.14, 23.13], [4.48, 3.21, 23.14], [2.21, 4.07, 23.15], [4.36, 0.83, 23.15], [5.49, 4.03, 25.13], [1.08, 0.86, 25.16], [1.06, 12.84, 25.16], [1.01, 3.36, 25.18], [6.69, 0.07, 27.15], [2.2, 4.08, 27.08], [4.44, 0.91, 27.1], [4.51, 3.34, 27.21], [0.66, 12.64, 28.51], [0.62, 2.97, 28.43], [5.47, 4.06, 29.29], [0.98, 0.78, 29.21], [4.29, 10.4, 7.29], [-0.18, 7.26, 7.2], [1.72, 6.19, 8.09], [-0.47, 9.43, 7.96], [-1.12, 6.54, 9.29], [1.0, 10.53, 9.4], [3.31, 7.29, 9.43], [3.26, 9.71, 9.37], [2.12, 6.58, 11.34], [-0.06, 9.63, 11.36], [4.42, 10.5, 11.36], [-0.15, 7.24, 11.37], [0.95, 10.46, 13.36], [3.32, 7.28, 13.36], [5.59, 6.42, 13.37], [3.21, 9.77, 13.39], [2.14, 6.45, 15.28], [4.4, 10.5, 15.31], [-0.09, 7.29, 15.32], [-0.12, 9.67, 15.35], [5.48, 6.56, 17.24], [3.33, 9.63, 17.25], [1.06, 10.49, 17.26], [3.21, 7.25, 17.26], [4.32, 10.46, 19.25], [-0.05, 7.28, 19.26], [2.22, 6.42, 19.26], [-0.16, 9.77, 19.28], [5.52, 6.45, 21.17], [1.02, 10.5, 21.2], [3.28, 7.29, 21.21], [3.26, 9.67, 21.24], [2.1, 6.56, 23.13], [-0.05, 9.63, 23.14], [4.44, 10.49, 23.15], [-0.17, 7.25, 23.15], [0.96, 10.45, 25.14], [3.3, 7.29, 25.16], [5.59, 6.42, 25.17], [3.24, 9.78, 25.18], [2.16, 6.5, 27.15], [4.42, 10.5, 27.08], [-0.1, 7.34, 27.11], [-0.01, 9.77, 27.23], [5.18, 6.22, 28.51], [2.85, 9.39, 28.44], [0.96, 10.49, 29.31], [3.2, 7.19, 29.22], [4.65, 1.28, 43.2], [4.12, 2.62, 43.2], [4.75, 1.3, 39.65], [3.3, 1.57, 39.65], [4.65, 1.27, 36.16], [4.12, 2.61, 36.16], [4.7, 1.26, 32.66], [3.25, 1.52, 32.66], [5.06, 3.69, 43.2], [4.54, 5.03, 43.2], [5.17, 3.71, 39.65], [3.72, 3.98, 39.65], [5.06, 3.68, 36.16], [4.53, 5.02, 36.16], [5.12, 3.66, 32.68], [3.66, 3.93, 32.67], [2.26, 0.48, 43.2], [1.73, 1.82, 43.2], [2.36, 0.5, 39.65], [0.91, 0.77, 39.65], [2.26, 0.47, 36.16], [1.73, 1.81, 36.16], [2.31, 0.45, 32.68], [0.86, 0.72, 32.68], [2.67, 2.89, 43.2], [2.15, 4.23, 43.2], [2.78, 2.91, 39.65], [1.33, 3.17, 39.65], [2.67, 2.88, 36.16], [2.14, 4.21, 36.16], [2.72, 2.86, 32.66], [1.27, 3.13, 32.67], [3.09, 5.3, 43.2], [2.56, 6.63, 43.2], [3.19, 5.31, 39.65], [1.74, 5.58, 39.65], [3.08, 5.28, 36.16], [2.56, 6.62, 36.16], [3.14, 5.27, 32.67], [1.69, 5.54, 32.67], [3.5, 7.71, 43.2], [2.98, 9.04, 43.2], [3.6, 7.72, 39.65], [2.15, 7.99, 39.65], [3.5, 7.7, 36.16], [2.97, 9.03, 36.16], [3.55, 7.68, 32.67], [2.1, 7.94, 32.66], [3.91, 10.11, 43.2], [3.39, 11.45, 43.2], [4.02, 10.13, 39.65], [2.57, 10.4, 39.65], [3.91, 10.1, 36.16], [3.39, 11.44, 36.16], [3.97, 10.09, 32.66], [2.52, 10.36, 32.66], [4.33, 12.52, 43.2], [6.1, 1.02, 43.2], [4.43, 12.54, 39.65], [2.98, 12.81, 39.65], [4.32, 12.51, 36.16], [6.1, 1.0, 36.17], [4.38, 12.49, 32.67], [2.93, 12.76, 32.67], [0.28, 2.09, 43.2], [-0.24, 3.42, 43.2], [0.39, 2.1, 39.65], [5.69, 2.37, 39.65], [0.28, 2.07, 36.16], [-0.25, 3.41, 36.16], [0.33, 2.06, 32.67], [5.64, 2.33, 32.67], [0.7, 4.49, 43.2], [0.17, 5.83, 43.2], [0.8, 4.51, 39.65], [-0.65, 4.78, 39.65], [0.69, 4.48, 36.16], [0.17, 5.82, 36.16], [0.75, 4.47, 32.67], [-0.7, 4.74, 32.68], [1.11, 6.9, 43.2], [0.59, 8.24, 43.2], [1.22, 6.92, 39.65], [-0.24, 7.19, 39.65], [1.11, 6.89, 36.16], [0.59, 8.23, 36.16], [1.16, 6.88, 32.66], [-0.29, 7.14, 32.66], [1.52, 9.31, 43.2], [1.0, 10.65, 43.2], [1.63, 9.33, 39.65], [0.18, 9.6, 39.65], [1.52, 9.3, 36.16], [1.0, 10.64, 36.16], [1.58, 9.28, 32.66], [0.13, 9.55, 32.67], [1.94, 11.72, 43.2], [3.71, 0.21, 43.2], [2.04, 11.73, 39.65], [0.59, 12.0, 39.65], [1.94, 11.71, 36.16], [3.71, 0.2, 36.16], [1.99, 11.69, 32.66], [0.54, 11.96, 32.67], [5.48, 6.1, 43.2], [4.95, 7.44, 43.2], [5.58, 6.12, 39.65], [4.13, 6.38, 39.65], [5.48, 6.09, 36.16], [4.95, 7.43, 36.16], [5.53, 6.07, 32.67], [4.08, 6.34, 32.68], [-0.86, 8.51, 43.2], [-1.39, 9.84, 43.2], [-0.76, 8.52, 39.65], [4.54, 8.79, 39.65], [-0.87, 8.5, 36.16], [-1.39, 9.84, 36.16], [-0.81, 8.48, 32.66], [4.49, 8.75, 32.66], [-0.45, 10.92, 43.2], [-0.98, 12.25, 43.2], [-0.35, 10.93, 39.65], [-1.8, 11.2, 39.65], [-0.45, 10.91, 36.16], [-0.98, 12.25, 36.16], [-0.4, 10.89, 32.67], [-1.85, 11.16, 32.67]], "relaxed_positions_A": [[2.07, 3.98, 7.29], [4.34, 0.84, 7.2], [3.95, 12.61, 8.09], [4.05, 3.0, 7.96], [3.4, 0.12, 9.29], [5.52, 4.11, 9.4], [1.08, 0.87, 9.43], [1.04, 3.29, 9.37], [6.65, 0.15, 11.34], [4.47, 3.2, 11.36], [2.19, 4.08, 11.36], [4.37, 0.82, 11.37], [5.47, 4.04, 13.36], [1.09, 0.86, 13.36], [3.36, 0.0, 13.37], [0.98, 3.35, 13.39], [6.67, 0.03, 15.28], [2.17, 4.08, 15.31], [4.43, 0.86, 15.32], [4.4, 3.24, 15.35], [3.25, 0.14, 17.24], [1.1, 3.21, 17.25], [5.59, 4.07, 17.26], [0.98, 0.83, 17.26], [2.1, 4.04, 19.25], [4.47, 0.86, 19.26], [6.74, 0.0, 19.26], [4.36, 3.35, 19.28], [3.29, 0.03, 21.17], [5.55, 4.08, 21.2], [1.05, 0.86, 21.21], [1.03, 3.24, 21.24], [6.62, 0.14, 23.13], [4.48, 3.21, 23.14], [2.21, 4.07, 23.15], [4.36, 0.83, 23.15], [5.47, 4.03, 25.15], [1.07, 0.87, 25.16], [1.05, 12.84, 25.16], [0.99, 3.36, 25.17], [6.66, 0.05, 27.15], [2.17, 4.07, 27.09], [4.41, 0.9, 27.12], [4.46, 3.33, 27.23], [0.64, 12.62, 28.54], [0.62, 2.97, 28.51], [5.44, 4.01, 29.29], [0.93, 0.76, 29.21], [4.29, 10.4, 7.29], [-0.18, 7.26, 7.2], [1.72, 6.19, 8.09], [-0.47, 9.43, 7.96], [-1.12, 6.54, 9.29], [1.0, 10.53, 9.4], [3.31, 7.29, 9.43], [3.26, 9.71, 9.37], [2.12, 6.58, 11.34], [-0.06, 9.63, 11.36], [4.42, 10.5, 11.36], [-0.15, 7.24, 11.37], [0.95, 10.46, 13.36], [3.32, 7.28, 13.36], [5.59, 6.42, 13.37], [3.21, 9.77, 13.39], [2.14, 6.45, 15.28], [4.4, 10.5, 15.31], [-0.09, 7.29, 15.32], [-0.12, 9.67, 15.35], [5.48, 6.56, 17.24], [3.33, 9.63, 17.25], [1.06, 10.49, 17.26], [3.21, 7.25, 17.26], [4.32, 10.46, 19.25], [-0.05, 7.28, 19.26], [2.22, 6.42, 19.26], [-0.16, 9.77, 19.28], [5.52, 6.45, 21.17], [1.02, 10.5, 21.2], [3.28, 7.29, 21.21], [3.26, 9.67, 21.24], [2.1, 6.56, 23.13], [-0.05, 9.63, 23.14], [4.44, 10.49, 23.15], [-0.17, 7.25, 23.15], [0.94, 10.45, 25.16], [3.3, 7.29, 25.17], [5.58, 6.42, 25.16], [3.22, 9.78, 25.17], [2.13, 6.47, 27.16], [4.4, 10.49, 27.09], [-0.12, 7.32, 27.12], [-0.06, 9.75, 27.23], [5.16, 6.2, 28.55], [2.86, 9.4, 28.5], [0.92, 10.44, 29.3], [3.15, 7.18, 29.21], [4.61, 1.35, 42.89], [4.09, 2.69, 42.89], [4.72, 1.37, 39.34], [3.27, 1.64, 39.34], [4.62, 1.21, 36.0], [4.09, 2.55, 36.0], [4.71, 1.33, 32.63], [3.26, 1.6, 32.63], [5.03, 3.76, 42.89], [4.5, 5.1, 42.89], [5.13, 3.78, 39.34], [3.68, 4.05, 39.34], [5.03, 3.62, 36.0], [4.51, 4.95, 36.0], [5.12, 3.74, 32.64], [3.67, 4.01, 32.63], [2.22, 0.55, 42.89], [1.7, 1.89, 42.89], [2.33, 0.57, 39.34], [0.88, 0.84, 39.34], [2.23, 0.41, 36.0], [1.7, 1.74, 36.0], [2.32, 0.53, 32.63], [0.87, 0.8, 32.64], [2.64, 2.96, 42.89], [2.11, 4.3, 42.89], [2.74, 2.98, 39.34], [1.29, 3.24, 39.34], [2.64, 2.81, 36.0], [2.12, 4.15, 36.0], [2.74, 2.93, 32.63], [1.29, 3.2, 32.63], [3.05, 5.37, 42.89], [2.53, 6.7, 42.89], [3.15, 5.38, 39.34], [1.7, 5.65, 39.34], [3.05, 5.22, 36.0], [2.53, 6.56, 36.0], [3.15, 5.34, 32.63], [1.7, 5.61, 32.62], [3.46, 7.78, 42.89], [2.94, 9.11, 42.89], [3.57, 7.79, 39.34], [2.12, 8.06, 39.34], [3.47, 7.63, 36.0], [2.94, 8.97, 36.0], [3.56, 7.75, 32.63], [2.11, 8.02, 32.62], [3.88, 10.18, 42.89], [3.35, 11.52, 42.89], [3.98, 10.2, 39.34], [2.53, 10.47, 39.34], [3.88, 10.04, 36.0], [3.36, 11.38, 36.0], [3.97, 10.16, 32.62], [2.52, 10.43, 32.63], [4.29, 12.59, 42.89], [6.06, 1.09, 42.89], [4.4, 12.61, 39.34], [2.95, 12.88, 39.34], [4.3, 12.45, 36.0], [6.07, 0.94, 36.0], [4.39, 12.56, 32.63], [2.94, 12.83, 32.63], [0.25, 2.16, 42.89], [-0.28, 3.49, 42.89], [0.35, 2.17, 39.34], [5.66, 2.44, 39.34], [0.25, 2.01, 36.0], [-0.27, 3.35, 36.0], [0.35, 2.13, 32.64], [5.65, 2.4, 32.64], [0.66, 4.57, 42.89], [0.14, 5.9, 42.89], [0.77, 4.58, 39.34], [-0.69, 4.85, 39.34], [0.67, 4.42, 36.0], [0.14, 5.76, 36.0], [0.76, 4.54, 32.63], [-0.69, 4.81, 32.64], [1.08, 6.97, 42.89], [0.55, 8.31, 42.89], [1.18, 6.99, 39.34], [-0.27, 7.26, 39.34], [1.08, 6.83, 36.0], [0.55, 8.17, 36.0], [1.17, 6.95, 32.62], [-0.28, 7.22, 32.62], [1.49, 9.38, 42.89], [0.96, 10.72, 42.89], [1.59, 9.4, 39.34], [0.14, 9.67, 39.34], [1.49, 9.24, 36.0], [0.97, 10.57, 36.0], [1.58, 9.35, 32.63], [0.13, 9.62, 32.63], [1.9, 11.79, 42.89], [3.67, 0.28, 42.89], [2.01, 11.81, 39.34], [0.56, 12.07, 39.34], [1.91, 11.64, 36.0], [3.68, 0.14, 36.0], [2.0, 11.76, 32.63], [0.55, 12.03, 32.63], [5.44, 6.17, 42.89], [4.91, 7.51, 42.89], [5.54, 6.19, 39.34], [4.09, 6.46, 39.34], [5.45, 6.03, 36.0], [4.92, 7.36, 36.0], [5.54, 6.14, 32.62], [4.09, 6.41, 32.63], [-0.9, 8.58, 42.89], [-1.43, 9.92, 42.89], [-0.8, 8.59, 39.34], [4.51, 8.86, 39.34], [-0.9, 8.43, 36.0], [-1.42, 9.77, 36.0], [-0.81, 8.55, 32.62], [4.5, 8.82, 32.62], [-0.49, 10.99, 42.89], [-1.01, 12.32, 42.89], [-0.38, 11.0, 39.34], [-1.83, 11.27, 39.34], [-0.48, 10.84, 36.0], [-1.01, 12.18, 36.0], [-0.39, 10.96, 32.63], [-1.84, 11.23, 32.63]], "largest_force_eV_per_A": 0.097}, "notes_on_the_results": {"warnings": ["The Fermi level has reached r²SCAN's own conduction band, whose carriers hold it back, so the barriers are less sure. The edges are read just behind the relaxed atoms.", "A negative barrier's size isn't reliable, since the edges were corrected after the charge had settled, and the k-mesh misses the band's extremum. It means that there is little or no barrier, and that the other is about the gap.", "C has few states at its Fermi level, which its faces, strain or doping can therefore move, and it's calculated without spin–orbit coupling. On this k-mesh its slab shows a gap of 0.29 eV, within which that level is unsure, and the standard errors allow half of it."]}, "run_times": ["structure search with the learned potential PET-MAD and D3 (224 atoms): 695 s on 16 vCPUs (Intel Xeon).", "r²SCAN+rVV10 potentials and edges of a bulk crystal in our DFT code (12 atoms): 21 s on 16 vCPUs (AMD EPYC).", "HSE06 band edges of a bulk crystal in our DFT code (12 atoms): 28 s on 16 vCPUs (AMD EPYC).", "r²SCAN+rVV10 relaxation of a slab in our DFT code, 3 runs (96 to 224 atoms): 201 to 1,763 s each on 16 vCPUs (AMD EPYC).", "r²SCAN+rVV10 single point of a slab in our DFT code (224 atoms): 420 s on 60 vCPUs (AMD EPYC).", "r²SCAN+rVV10 single point of a slab in our DFT code, 2 runs (96 to 128 atoms): 90 to 367 s each on 16 vCPUs (AMD EPYC)."]}